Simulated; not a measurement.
{"formula": "SnV3S6", "space_group": "P6_3/mcm", "property": "magnetic ground state among collinear orders", "method": {"name": "r²SCAN", "program": "dft", "known_error": "On insulators without a U in our tests, it told rightly whether a magnet has a net moment or is an antiferromagnet in 124 of 135, missed measured ordered moments by 0.4 μB on average, and gave an order to 9 of 22 that really have none. Its competing phases and elements may have used any of our builds. Put on one zero, their energies agreed within 0.13 meV per atom in nine of ten, but about one magnetic run in fifty ended in another state."}, "notes": ["The moments are spins alone, and a site's is that within a sphere whose radius is about 0.4 of its atom's shortest bond.", "A label such as V1 counts that element's sites, in the structure's order.", "The values with spin–orbit coupling rest on a further run, with no atom moved and the spins started along c. All the others leave it out."], "caution": "Some of these results are doubtful; see the notes after them.", "values": {"magnetic_order": "antiferromagnetic", "kind_of_order_is_decided_in_this_method": true, "net_moment_μB_per_formula_unit": 0.0, "site_moments_μB": {"V1": [0.67, -0.67], "V2": [1.09, -1.09], "S": [0.07, -0.07, 0.0]}, "with_spin_orbit": {"sizes_of_spin_moments_μB": {"V": {"from": 0.67, "to": 1.09}}}, "without_it_on_the_same_k_points": {"sizes_of_spin_moments_μB": {"V": {"from": 0.67, "to": 1.09}}}, "list_of_orders": [{"order": "spins opposed in 2/3 of the V1–V2 pairs at 3.22 Å and all of the V1–V1 pairs at 7.13 Å (0.6 μB on V)", "energy_meV_per_magnetic_atom": -12.1}, {"order": "spins opposed in 2/3 of the V1–V2 pairs at 3.22 Å and half of the V1–V1 pairs at 7.13 Å (0.6 μB on V)", "energy_meV_per_magnetic_atom": -11.9}, {"order": "spins opposed in 2/3 of the V1–V2 pairs at 3.22 Å and none of the V1–V1 pairs at 7.13 Å (0.6 μB on V)", "energy_meV_per_magnetic_atom": -11.4}, {"order": "the ground state's order (spins opposed in 1/3 of the V1–V2 pairs at 3.22 Å and all of the V1–V1 pairs at 7.13 Å)", "energy_meV_per_magnetic_atom": -11.4}, {"order": "parallel spins (0.1 μB on V)", "energy_meV_per_magnetic_atom": 0}]}, "structure": {"cell": {"a": 5.64, "c": 14.331}, "sites": [["Sn", "2b", 0, 0, 0], ["V", "2a", 0, 0, 0.25], ["V", "4c", "1/3", "2/3", 0.25], ["S", "12k", 0.3325, 0, 0.1485]], "relaxed_in": "r²SCAN", "starting_structure": "a guess, made by putting other elements into another crystal's structure, and relaxing or resizing it with learned potentials"}, "ground_state": {"method": "r²SCAN", "program": "dft", "energy_above_hull_meV_per_atom": 75}, "notes_on_the_results": {"notes": ["By their coarse meshes of k-points, the list's energies can be several meV off.", "Spins are opposed in 1/3 of the V1–V2 pairs at 3.26 Å and in 2/3 of the V2–V2 pairs at 3.26 Å. The spins form (102) layers 1.3 Å apart, three up and three down.", "This is the lowest state found from 24 collinear starts. The list's distances and energies, per V, are from rougher runs with fewer k-points, on the structure relaxed from parallel spins. With the two compared states relaxed and with the full k-points, this state lies 27 meV per V below the state whose large V spins are parallel. The order that is lowest in the list ends 10.6 meV per V above this one. The list leaves out further states, from −10.7 up.", "In its magnetic order, a distortion shifts atoms by up to 0.02 Å, which is averaged out in the structure that is given.", "Calculated moments can open a gap as narrow as this crystal's in one that is really a metal, as r²SCAN's do in TaSe₂, though a real gap may also be wider."]}}